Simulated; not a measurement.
{"series": "Adsorption of NH2 on wurtzite ZnO(10-10)", "what_changes": "how the surface is ended", "about": "These values are gathered from the members' own records, and the series may have further members that aren't given here. A pair of members is compared in the methods that have both. The methods disagree on it if two put it in opposite orders, each by more than any stated margin, and it's otherwise too close to tell if one is within that margin. Signs are counted likewise. A percentage is null where the mean size is within the margin. Agreement between methods doesn't show that they're right.", "quantities": [{"quantity": "adsorption energy, in eV", "methods_and_checks": ["Plane-wave PAW DFT, with one adsorbate in a periodic slab's cell. A learned potential proposed the poses, r²SCAN+rVV10 relaxed the best, and the other functionals took its lowest structure, which they relaxed again on metals and left as it was elsewhere, so another form may be lower in them. Each value is for the lowest structure found in which the adsorbate stays whole, counted from the clean slab and the free adsorbate, and is negative for binding. A member that reacted in every start, or in effect in its lowest structure, is missing. Reactions weren't searched for and no barrier was calculated, so a member with no remark on a lower product may be only metastable too. Members can also differ in their cell, as each one's coverage shows, and unlike surfaces in their slab's thickness and in how fully they're ended."], "members": [{"member": "bare wurtzite ZnO(10-10)", "note": "0.7 per nm²; N bonded to the surface's Zn at 2.02 Å; on a denser k-mesh than usual; this state may have a partly filled band, so its energy may depend more than usual on the coverage; its class is unchecked against measurements; its own record has a doubt", "r²SCAN+rVV10": -1.44, "rev-vdW-DF2": -1.68, "RPBE-D3": -1.68}, {"member": "fluorinated wurtzite ZnO(10-10), with 11.9 F per nm²", "note": "0.7 per nm²; N bonded to the surface's Zn at 1.98 Å, with 2 Zn–F bonds of the slab opened; counted from a metastable form of the clean slab; its class is unchecked against measurements; its own record has a doubt", "r²SCAN+rVV10": -1.14, "rev-vdW-DF2": -1.21, "RPBE-D3": -1.01, "HSE06-D3": -0.18}, {"member": "hydroxylated wurtzite ZnO(10-10), with 3.0 terminal OH, 3.0 bridging OH and 3.0 H₂O per nm²", "note": "0.7 per nm²; N bonded to the surface's Zn at 2.25 Å; its class is unchecked against measurements", "r²SCAN+rVV10": -0.53, "rev-vdW-DF2": -0.55, "RPBE-D3": -0.51, "HSE06-D3": -0.24, "ωB97M-V": -0.22}], "agreement": {"margin": 0.05, "all methods": {"on_each_member's_sign": {"agree": 3, "disagree": 0}, "on_each_pair's_order": {"agree": 2, "disagree": 1}}, "rev-vdW-DF2 against r²SCAN+rVV10": {"on_each_member's_sign": {"agree": 3, "disagree": 0}, "on_each_pair's_order": {"agree": 3, "disagree": 0}, "mean_difference": -0.11, "mean_absolute_difference_as_percent_of_the_mean_size": 10.6, "mean_absolute_difference_in_changes_between_members_as_percent_of_their_mean_size": 24.2}, "RPBE-D3 against r²SCAN+rVV10": {"on_each_member's_sign": {"agree": 3, "disagree": 0}, "on_each_pair's_order": {"agree": 3, "disagree": 0}, "mean_difference": -0.03, "mean_absolute_difference_as_percent_of_the_mean_size": 12.5, "mean_absolute_difference_in_changes_between_members_as_percent_of_their_mean_size": 40.7}, "HSE06-D3 against r²SCAN+rVV10": {"on_each_member's_sign": {"agree": 2, "disagree": 0}, "on_each_pair's_order": {"agree": 0, "disagree": 1}, "mean_difference": 0.625, "mean_absolute_difference_as_percent_of_the_mean_size": 74.9, "mean_absolute_difference_in_changes_between_members_as_percent_of_their_mean_size": 109.8}}}]}